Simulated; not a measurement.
{"formula": "Y3Pd7Au2", "space_group": "R-3m", "property": "plasma frequency and Fermi velocity", "method": {"name": "r²SCAN", "program": "The DFT code and BoltzTraP2 26.3.1", "known_error": "In our tests on 28 metals, its plasma frequencies missed the measured ones by 13% in the median and were mostly too high, most of all in the magnets Fe and FeSn, at 1.7 and 2.6 times the measured."}, "notes": ["BoltzTraP2 interpolated the bands from 1794 irreducible k-points. The sums over the Fermi surface are at 300 K, without spin–orbit coupling. The plasma frequency is Drude's, unscreened. All electrons are taken to have one mean free path λ, which isn't calculated. Correlations that make electrons heavier are left out."], "values": {"plasma_frequency_eV": 2.94, "rms_fermi_velocity_1e5_m_per_s": 3.83, "resistivity_times_mean_free_path_1e-16_ohm_m2": 23.2, "lowest_plasma_frequency_eV": 2.72, "highest_plasma_frequency_eV": 3.35, "resistivity_times_mean_free_path_along_best_axis_1e-16_ohm_m2": 18.1, "resistivity_times_mean_free_path_along_worst_axis_1e-16_ohm_m2": 27.0}, "structure": {"cell": {"a": 5.39, "c": 26.64}, "sites": [["Y", "3a", 0, 0, 0], ["Y", "6c", 0, 0, 0.1387], ["Pd", "3b", 0, 0, 0.5], ["Pd", "18h", 0.1647, 0.8353, 0.2471], ["Au", "6c", 0, 0, 0.3337]], "relaxed_in": "r²SCAN", "starting_structure": "a guess, made by putting other elements into a known structure and scaling its cell"}, "ground_state": {"method": "r²SCAN", "program": "dft", "energy_above_hull_meV_per_atom": 164, "magnetic_order": "none"}, "notes_on_the_results": {"notes": ["The plasma frequency is 2.72 eV in the ab plane and 3.35 along c, with a root mean square of 2.94. On their own k-mesh, these sums have 0.42 states per eV and atom at the Fermi level.", "The resistivity times λ is 27.0 × 10⁻¹⁶ Ω m² in the ab plane and 18.1 along c, with a harmonic mean of 23.2."]}, "run_times": {"this_property": ["r²SCAN single point with band energies (12 atoms, 242 k-points, bands at 48 k-points): 23 s on 4 vCPUs (AMD EPYC).", "r²SCAN single point with band energies, 10 runs (12 atoms, 242 k-points): from 10 s (bands at 98 k-points) to 41 s (bands at 598 k-points) on 16 vCPUs (AMD EPYC), summing to 4.6 min.", "BoltzTraP2, band interpolation and Boltzmann transport, 5 runs (12 atoms, 8 bands): from 3 s (48 irreducible k-points) to 20 s (1,794 irreducible k-points) on 4 vCPUs (AMD EPYC), summing to 34 s.", "Together these used 77 vCPU-minutes."]}}